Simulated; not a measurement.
{"subject": "a clean grain boundary", "material": "TiSi2 (C54)", "boundary": "(011) twin boundary", "method": "Plane-wave PAW DFT in our DFT code, at 0 K, without vibrations or spin–orbit coupling. The cell is a periodic bicrystal of 48 atoms, with two equivalent boundaries about 12 Å apart. r²SCAN relaxed its atoms (to 0.01 eV/Å, from a shaken start in place of the program's test for saddles) and its third vector, with the other two held at r²SCAN's bulk lattice. The boundary's energy is the bicrystal's excess over the perfect crystal, on the same k-points in the plane. The work of separation is the energy to part one boundary into two faces in the same repeat, so it has no plastic work and no larger reconstruction. The faces are as the cut leaves them, and may keep part of the boundary. r²SCAN relaxed the faces on a coarser mesh, and their energy is on the bicrystal's. The values in PBEsol and RPBE are single points on r²SCAN's structures, scaled evenly to each method's own bulk volume. The bicrystal's mesh has 120 k-points, a Gaussian smearing of 0.15 eV is extrapolated to none, and the smooth cutoff's middle is 450 eV in r²SCAN, 450 eV in PBEsol and 450 eV in RPBE. The search for lower electronic states was on for these energies.", "search": "Potentials only proposed the structures. 1,394 trials, many with annealing, varied the grains' slide and the boundary's number of atoms, in repeats of up to 3 coincidence cells, at the crystal's own composition. Most ran on the learned potential NEP89, and the learned potential PET-MAD ranked the best. The first two searches, which were independent, ended on the same energy. No other form came close on the potential, and r²SCAN relaxed this one. The cut is the weakest that the potential found among 31 flat and wavy ones, with the two weakest compared in r²SCAN.", "lab_check": "Our energies of conducting compounds' boundaries have no lab check, as we found no usable measurement.", "our_tests": "These are of samples from all our crystals. Of 62 boundaries searched again, about three times as long and from other seeds, 4 fell by 3 to 5% in energy and no other by over 1%. In 30, grains 1.7 times as thick changed the energy by 1.3% on average (at most 6.5%), and the excess volume by 0.03 Å (10% of its mean). Relaxing 13 again, with no symmetry and the program's own tolerances and test for saddles, left 12 within 0.5%, while one grain of the other transformed. On six, VASP's r²SCAN was within 3% of our DFT code's in the work of separation, and in the energy within 4%, or 0.003 J/m² for a twin of 0.02.", "doubts": ["Its work of separation is an upper bound, as a larger repeat or a further search may find a weaker cut."], "geometry": {"relation": "The upper grain is the lower one turned by 180° about the boundary's normal.", "disorientation_deg": 88, "lower_grain's_directions": {"x": "[100]", "y": "[01-1]"}, "r²SCAN_lattice_constants_A": [4.779, 8.228, 8.521], "space_group": "Fddd", "in_series": ["twins by 180° about the boundary's normal"]}, "boundary_energy_J_m2": {"r²SCAN": 0.273, "PBEsol": 0.376, "RPBE": 0.303}, "work_of_separation_J_m2": {"r²SCAN": 3.71, "PBEsol": 4.16, "RPBE": 3.2}, "agreement": "The methods agree on the sign of the boundary's energy, and span 38% of r²SCAN's value. The methods agree on the sign of the work of separation, and span 26% of r²SCAN's value.", "r²SCAN_form": {"about": "A bond joins unlike atoms within 3.47 Å, so any between like atoms go uncounted. An atom is disturbed if its nearest shells, of twelve or more atoms, lie, as a root mean square, over a tenth of the shortest bond from their places in either grain. A hole's radius is the distance from its middle to the nearest nucleus. Counts are for one boundary.", "excess_volume_A3_per_A2": 0.12, "repeat_in_coincidence_cells": 1, "repeat's_area_A2": 28.3, "the_boundary's_plane_is": "a mirror", "disturbed_atoms_per_nm2": 35.3, "net_bonds_missing_per_nm2": 0.0, "bonds_cut_in_separation_per_nm2": 28.3, "shortest_distances_A": {"bicrystal": {"Si–Si": 2.31, "Si–Ti": 2.48, "Ti–Ti": 3.18}, "bulk": {"Si–Si": 2.52, "Si–Ti": 2.55, "Ti–Ti": 3.19}}, "roomiest_hole's_radius_A": {"bicrystal": 2.19, "bulk": 1.74}}, "r²SCAN_sites": {"about": "The 3 most disturbed of the boundary's unlike sites, and then the bulk's.", "columns": ["element", "height_over_the_boundary_A", "in_each_repeat", "bonds", "shortest_bond_A", "mean_bond_A", "voronoi_volume_A3", "bader_charge_e"], "rows": [["Ti", 0.0, 2, 10, 2.58, 2.71, 15.1, 1.28], ["Si", 1.15, 4, 5, 2.48, 2.67, 14.1, -0.61], ["Si", 1.99, 4, 5, 2.57, 2.68, 14.1, -0.66], ["Ti", "bulk", null, 10, 2.55, 2.67, 14.0, 1.25], ["Si", "bulk", null, 5, 2.55, 2.67, 13.9, -0.62]]}, "r²SCAN_structure": {"about": "The relaxed bicrystal, in Cartesian Å. One boundary lies at z = 11.96, and the other at about 0.", "cell": [[4.779, 0.0, 0.0], [0.0, 5.923, 0.0], [0.0, 0.0, 23.911]], "atoms": ["Ti 0.64 4.67 0.00", "Ti 4.14 1.71 0.00", "Si 3.00 5.61 1.15", "Si 1.78 2.65 1.15", "Si 4.17 3.61 1.99", "Si 0.60 0.65 1.99", "Ti 3.00 1.57 3.03", "Ti 1.78 4.54 3.03", "Si 0.59 2.51 3.98", "Si 4.19 5.47 3.98", "Si 2.99 3.52 5.02", "Si 1.79 0.56 5.02", "Ti 4.18 1.48 5.98", "Ti 0.60 4.44 5.98", "Si 2.99 5.36 6.93", "Si 1.79 2.40 6.93", "Si 0.59 0.45 7.97", "Si 4.19 3.41 7.97", "Ti 1.78 4.35 8.93", "Ti 3.00 1.39 8.93", "Si 0.60 2.31 9.96", "Si 4.17 5.27 9.96", "Si 3.00 3.27 10.80", "Si 1.78 0.31 10.80", "Ti 4.14 1.25 11.96", "Ti 0.64 4.21 11.96", "Si 1.78 0.31 13.11", "Si 3.00 3.27 13.11", "Si 0.60 2.31 13.95", "Si 4.17 5.27 13.95", "Ti 1.78 4.35 14.98", "Ti 3.00 1.39 14.98", "Si 4.19 3.41 15.94", "Si 0.59 0.45 15.94", "Si 1.79 2.40 16.98", "Si 2.99 5.36 16.98", "Ti 0.60 4.44 17.93", "Ti 4.18 1.48 17.93", "Si 1.79 0.56 18.89", "Si 2.99 3.52 18.89", "Si 4.19 5.47 19.93", "Si 0.59 2.51 19.93", "Ti 3.00 1.57 20.88", "Ti 1.78 4.54 20.88", "Si 4.17 3.61 21.92", "Si 0.60 0.65 21.92", "Si 1.78 2.65 22.76", "Si 3.00 5.61 22.76"]}, "run_times": ["search for the boundary's low forms, on the learned potential NEP89 (in LAMMPS) and the learned potential PET-MAD, 2 runs: 498 to 621 s each on 16 vCPUs (AMD EPYC, Intel Xeon).", "r²SCAN relaxation of the bulk, in our DFT code (6 atoms): 95 s on 16 vCPUs (AMD EPYC).", "r²SCAN relaxation of one form of the boundary, with single points of it and of the perfect crystal, in our DFT code (48 atoms): 63 s on 16 vCPUs (AMD EPYC).", "choice of the supercell (192 atoms): 1 s on 16 vCPUs (Intel Xeon).", "r²SCAN relaxation of the boundary's supercell, in our DFT code, 2 runs (192 atoms): 37 to 97 s each on 16 vCPUs (AMD EPYC).", "search for the weakest cut, on the learned potential PET-MAD (48 atoms): 34 s on 16 vCPUs (Intel Xeon).", "r²SCAN relaxation and single point of the cleaved cell, in our DFT code, 2 runs (48 atoms): 252 to 284 s each on 16 vCPUs (AMD EPYC).", "r²SCAN single points of the bicrystal and the perfect crystal, in our DFT code (48 atoms): 138 s on 16 vCPUs (AMD EPYC).", "PBEsol relaxation of the bulk, in our DFT code (6 atoms): 78 s on 16 vCPUs (AMD EPYC).", "PBEsol single points of the bicrystal and the perfect crystal, in our DFT code (48 atoms): 59 s on 16 vCPUs (AMD EPYC).", "PBEsol single point of the cleaved cell, in our DFT code (48 atoms): 97 s on 16 vCPUs (AMD EPYC).", "RPBE relaxation of the bulk, in our DFT code (6 atoms): 65 s on 16 vCPUs (AMD EPYC).", "RPBE single points of the bicrystal and the perfect crystal, in our DFT code (48 atoms): 80 s on 16 vCPUs (AMD EPYC).", "RPBE single point of the cleaved cell, in our DFT code (48 atoms): 102 s on 16 vCPUs (AMD EPYC)."]}